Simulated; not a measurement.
{"formula": "Y3Ni4Ge4", "space_group": "Immm", "property": "orbital make-up of the electronic states", "method": {"name": "r²SCAN, with Löwdin's projections of the states", "program": "our DFT code", "known_error": "In our tests on 61 crystals, our DFT code and VASP agreed within 0.05 eV on a centre and 1 point on a share nine times in ten, but another choice of orbitals often changes a share by 10 to 60% of itself, and typically moves a centre by 0.1 eV, or by 0.3 for an early metal's d and 0.7 for a metal's p."}, "notes": ["Our DFT code projects the states on free atoms' orbitals, made orthogonal by Löwdin's method, and our own script averages over energy, so counts and shares are approximate.", "A shell's centre is the mean energy of the middle 80% of its filled states, over all its element's atoms, and its marks are the means around their 10% and 90% points. Its count includes its share of the bonds, so a formally empty shell has one too.", "Energies are from the Fermi level, and states are counted down to −12 eV, or −17 for Y 4d, Ge 4s and Ge 4p. A shell may have gaps between its marks, so its centre is a mean and needn't be a level. Weight in a distant band can pull a mark far out, and the centre too.", "Densities of states are of both spins, and are converged to about 5%, except beside narrow peaks and in dips. Those at the Fermi level are averaged over about 0.1 eV, so beside a steep edge they take in its tail.", "The rest of the states lies in shells that aren't named, such as most elements' outer s, or in no orbital, as between the atoms. Most metals' empty p shells aren't projected on, so their neighbours' counts and shares take in part of that weight.", "The d shell of Y is wide enough to take in part of the neighbours' states, so its weight in the filled states and at the Fermi level can be too high."], "structure": {"cell": {"a": 3.982, "b": 4.083, "c": 23.499}, "sites": [["Y", "2a", 0, 0, 0], ["Y", "4j", 0.5, 0, 0.3506], ["Ni", "4i", 0, 0, 0.2498], ["Ni", "4j", 0.5, 0, 0.0979], ["Ge", "4i", 0, 0, 0.4468], ["Ge", "4j", 0.5, 0, 0.1967]], "relaxed_in": "r²SCAN", "starting_structure": "a guess, made by putting other elements into another crystal's structure, and relaxing or resizing it with learned potentials"}, "values": {"filled_shells": {"Y 4d": {"electrons_per_atom": 2.1, "centre_eV": -2.55, "lower_mark_eV": -7.7, "upper_mark_eV": -0.3}, "Ni 3d": {"electrons_per_atom": 8.9, "centre_eV": -1.96, "lower_mark_eV": -3.4, "upper_mark_eV": -0.9}, "Ge 4s": {"electrons_per_atom": 1.4, "centre_eV": -9.16, "lower_mark_eV": -10.5, "upper_mark_eV": -5.3}, "Ge 4p": {"electrons_per_atom": 3.2, "centre_eV": -3.14, "lower_mark_eV": -5.4, "upper_mark_eV": -0.7}}, "states_at_the_fermi_level_per_eV_per_atom": 0.62, "mean_states_per_eV_per_atom_in_ranges_from_the_fermi_level": {"−1.5 to 0 eV": 0.85, "−0.3 to 0 eV": 0.7, "0 to 0.3 eV": 0.58, "0 to 1.5 eV": 0.43}, "shares_at_the_fermi_level_percent": {"Ni 3d": 39, "Y 4d": 29, "Ge 4p": 24, "Ge 4s": 1, "the rest": 7}, "states_at_the_fermi_level_per_eV_per_atom_of_its_element": {"Y 4d": 0.66, "Ni 3d": 0.66, "Ge 4s": 0.022, "Ge 4p": 0.4}}, "ground_state": {"method": "r²SCAN", "program": "our DFT code", "energy_above_hull_meV_per_atom": 8, "magnetic_order": "none"}, "notes_on_the_results": {"notes": ["Within 1.5 eV of the Fermi level the density of states, per eV and atom and averaged over about 0.1 eV, is highest (1.73) at the lower end of that range. Within 1.5 eV of the Fermi level it is lowest (0.29) at +0.95 eV."]}, "run_times": {"this_property": ["Our DFT code, r²SCAN single point with density of states (11 atoms, 9×9×9 k-mesh, 17×17×17 k-mesh for the density of states): 68 s on 16 vCPUs (AMD EPYC)."]}}